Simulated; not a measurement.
{"subject": "Segregation of Ni to the Σ5 (001) twist boundary of Mo (bcc)", "series": ["Guests at the Σ5 (001) twist boundary of Mo (bcc), in which the guest changes", "Ni at the grain boundaries of Mo (bcc), in which the boundary changes", "Ni at the Σ5 (001) twist boundary of bcc metals, in which the host changes"], "method": "Plane-wave PAW r²SCAN, at a cutoff of 480 eV, with no spin–orbit coupling, zero-point energy or entropy. The periodic cell has 164 sites and one guest for every 0.99 nm² of the boundary, 10.0 Å from its images. Its size is fixed, and its second boundary, whose atoms are held, is 13.1 Å away. The learned potential PET-MAD proposed forms at the boundary from 29 starts. r²SCAN relaxed 7 of those forms, mostly the likeliest to be lowest. The perfect crystal, in a cell of 128 sites, was searched likewise. The starts had the guest both on sites and in holes, and an atom that it replaces goes to the perfect crystal. The boundary has more symmetry than the whole cell, so some of the forms that were relaxed may be near copies. Only the lowest of any that match is listed. A guest beside a vacancy wasn't tried, and a large one may lie lower there. Relaxations ran to 0.015 eV/Å, looser than the program's default, on 4 k-points with a Gaussian smearing of 0.25 eV. Each energy is a single point on 22 k-points, at a smearing of 0.15 eV, with a search for lower electronic states, extrapolated to no smearing. In those the program solves a few k-points and interpolates to the rest, which isn't its default, and the search's trials take a coarser mesh. The other cells' meshes are about as dense. The other methods are such single points on r²SCAN's lowest structures, scaled to their own volume of Mo: PBEsol (360 eV, lengths × 0.9932) and RPBE (360 eV, lengths × 1.008). Neighbours are an element's atoms up to 1.25 times as far as its nearest. A segregation energy is a form's energy less that of the guest's lowest form in the perfect crystal, so a negative one means that the boundary binds it. Whether the guest would dissolve or precipitate isn't tested.", "known_errors": "In our tests on 14 cases in metals, twice the area moved the lowest segregation energy by 0.04 eV on average (6% of the mean size, and at most 0.20 eV), and the change in the work of separation by 0.05 eV on average (5% of the mean size, and at most 0.39 eV). Harder searches on other potentials found a form over 0.05 eV lower, in the bulk or at the boundary, in none of 40 random cases, and on the faces in 1 of 40.", "lab_check": "This sort missed its lab check, of segregation energies in metals. Differences between guests' enthalpies in one metal were off by 0.43 eV, or 139% of their measured size. The median of three of our higher-energy boundaries stood for a polycrystal. Ours is the lowest site's energy at 0 K, while a measurement is made hot, and averages over many sites.", "clean_boundary": {"method": "r²SCAN", "crystal": "bcc", "sigma": 5, "disorientation_deg": 36.87, "energy_J_m2": 2.285, "excess_volume_A": 0.18, "work_of_separation_J_m2": 4.71, "roomiest_hole_radius_A": 2.09, "roomiest_hole_radius_in_the_bulk_A": 1.76, "repeat_in_coincidence_cells": 1, "found_by": "A search of 1,030 trials on interatomic potentials, ranked by the learned PET-MAD, varied the grains' slide, the boundary's number of atoms and its repeat, at the crystal's composition. r²SCAN relaxed the lowest candidates, and this is the lowest of those that ended soundly, or the simplest that ties with it. Another form lies within 3% of its energy."}, "in_the_perfect_crystal": [{"form": "in place of Mo", "r²SCAN": {"site_without_the_guest": {"neighbours": "14 Mo at a mean 2.91 Å", "Voronoi_volume_A3": 15.6}, "guest_to_neighbours_A": {"Mo": [2.73, 2.73, 2.73, 2.73, 2.73, 2.74, 2.74, 2.74, 3.09, 3.09, 3.1, 3.1, 3.1, 3.1]}, "guest_Voronoi_volume_A3": 15.5, "largest_move_of_the_host_A": 0.06, "guest_Bader_charge_e": -0.45}}], "at_the_boundary": [{"form": "in place of Mo, 0.4 Å from the plane", "r²SCAN": {"site_without_the_guest": {"neighbours": "10 Mo at a mean 2.78 Å", "Voronoi_volume_A3": 15.8}, "guest_to_neighbours_A": {"Mo": [2.5, 2.51, 2.59, 2.59, 2.61, 2.73, 2.74, 2.77, 2.82, 2.84]}, "guest_Voronoi_volume_A3": 14.6, "largest_move_of_the_host_A": 0.15, "guest_Bader_charge_e": -0.64, "segregation_energy_eV": -1.27}}, {"form": "in place of Mo, 1.9 Å from the plane", "r²SCAN": {"site_without_the_guest": {"neighbours": "11 Mo at a mean 2.83 Å", "Voronoi_volume_A3": 15.9}, "guest_to_neighbours_A": {"Mo": [2.46, 2.56, 2.58, 2.66, 2.68, 2.86, 2.9, 2.9, 2.92, 3.0, 3.02]}, "guest_Voronoi_volume_A3": 15.4, "largest_move_of_the_host_A": 0.36, "guest_Bader_charge_e": -0.6, "segregation_energy_eV": -1.16}}, {"form": "in place of Mo, 1.9 Å from the plane (the tightest site)", "r²SCAN": {"site_without_the_guest": {"neighbours": "13 Mo at a mean 2.87 Å", "Voronoi_volume_A3": 15.3}, "guest_to_neighbours_A": {"Mo": [2.59, 2.6, 2.62, 2.62, 2.7, 2.7, 2.71, 2.71, 2.87, 2.98, 2.99]}, "guest_Voronoi_volume_A3": 14.6, "largest_move_of_the_host_A": 0.25, "guest_Bader_charge_e": -0.6, "segregation_energy_eV": -0.91}}, {"form": "in place of Mo, 1.3 Å from the plane", "r²SCAN": {"site_without_the_guest": {"neighbours": "9 Mo at a mean 2.83 Å", "Voronoi_volume_A3": 17.0}, "guest_off_that_site_A": 0.74, "guest_to_neighbours_A": {"Mo": [2.57, 2.59, 2.61, 2.64, 2.7, 2.72, 2.8, 2.85, 3.01, 3.07, 3.18]}, "guest_Voronoi_volume_A3": 15.9, "largest_move_of_the_host_A": 0.34, "guest_Bader_charge_e": -0.5, "segregation_energy_eV": -0.74}}, {"form": "in place of Mo, on the plane (the roomiest site)", "r²SCAN": {"site_without_the_guest": {"neighbours": "12 Mo at a mean 2.93 Å", "Voronoi_volume_A3": 17.3}, "guest_to_neighbours_A": {"Mo": [2.6, 2.61, 2.75, 2.77, 2.79, 2.85, 2.85, 2.86, 2.97, 3.01, 3.13]}, "guest_Voronoi_volume_A3": 16.5, "largest_move_of_the_host_A": 0.2, "guest_Bader_charge_e": -0.44, "segregation_energy_eV": -0.6}}], "lowest_form": {"segregation_energy_eV": {"r²SCAN": -1.27, "PBEsol": -1.19, "RPBE": -1.1}, "agreement": "The methods agree on the sign. In r²SCAN, PBEsol and RPBE the boundary binds the guest. They span 0.17 eV, or 13% of the largest."}, "cohesion": {"method": "The cell is parted at the weakest cut that was found for the clean boundary (others may be as weak) by 13 Å of vacuum, with a dipole correction, and relaxed. The change in the work of separation is the guest's energy on the faces less that in its lowest form at the boundary (Rice and Wang's measure), so a positive one strengthens it and a negative one embrittles it. This is ideal brittle parting, with no plasticity, and it matters only as far as the guest gathers there. r²SCAN relaxed 5 of the potential's forms on the faces.", "lab_check": "This sort passed its lab check, of the sign of a guest's effect on cohesion in metals. Most of those measurements are loose, and the size of the change is unchecked.", "doubts": ["Some of these results are doubtful; see the notes after them."], "with_the_guest_in_its_lowest_form_on_or_just_under_either_face": {"form": "in place of Mo, 0.2 Å beneath the outermost plane of a face", "r²SCAN": {"site_without_the_guest": {"neighbours": "5 Mo at a mean 2.68 Å"}, "guest_to_neighbours_A": {"Mo": [2.54, 2.55, 2.55, 2.55, 2.79, 2.96, 2.99, 3.1]}, "largest_move_of_the_host_A": 0.44, "guest_Bader_charge_e": -0.53, "change_in_work_function_eV": -0.19, "segregation_energy_eV": -1.61}, "change_in_work_of_separation_eV_per_guest": {"r²SCAN": -0.34, "PBEsol": -0.45, "RPBE": -0.47}, "at_this_coverage": {"r²SCAN": {"J_m2": -0.05, "percent_of_the_clean_work": -1.2}}, "agreement": "The methods agree on the sign. In r²SCAN, PBEsol and RPBE it lowers the work of separation of the boundary. They span 0.13 eV, or 28% of the largest."}, "with_the_guest_left_where_that_cut_finds_it": {"form": "in place of Mo, 0.4 Å beneath the outermost plane of a face, though open to the vacuum", "r²SCAN": {"site_without_the_guest": {"neighbours": "5 Mo at a mean 2.61 Å"}, "guest_off_that_site_A": 0.36, "guest_to_neighbours_A": {"Mo": [2.49, 2.51, 2.51, 2.51, 2.51]}, "largest_move_of_the_host_A": 0.49, "guest_Bader_charge_e": -0.68, "change_in_work_function_eV": 0.36, "segregation_energy_eV": -1.27}, "change_in_work_of_separation_eV_per_guest": {"r²SCAN": 0.0, "PBEsol": -0.1, "RPBE": -0.11}, "at_this_coverage": {"r²SCAN": {"J_m2": 0.0, "percent_of_the_clean_work": 0.0}}, "agreement": "In PBEsol and RPBE it lowers the work of this parting, which isn't the easiest. In r²SCAN the value is within 0.05 eV of zero. They span 0.11 eV, or 100% of the largest."}, "notes_on_the_results": {"doubts": ["The host's moves on the faces count from a stored cell, which moves by up to 0.5 Å with no guest."]}}, "structure": {"about": "The lowest form at the boundary, relaxed in r²SCAN, in Å, from the guest outwards. The boundary is normal to z.", "cell": [[9.964, 0.0, 0.0], [0.0, 9.964, 0.0], [-1.984, 1.984, 26.197]], "atoms": "Ni 0.00 0.00 0.00; Mo -0.36 -0.64 2.39; Mo -1.03 1.97 -1.15; Mo 2.25 0.63 -1.13; Mo -1.87 -1.13 -1.38; Mo 1.82 -1.62 0.92; Mo 1.12 2.49 0.20; Mo 0.96 -2.20 -1.33; Mo -2.68 0.39 0.59; Mo 0.12 -0.09 -2.82; Mo -1.00 -2.59 0.58; Mo -1.24 2.25 2.29; Mo 2.53 0.50 2.30; Mo 1.09 2.80 -2.82; Mo -2.85 0.86 -2.85; Mo 0.64 1.38 3.93; Mo -0.91 -3.13 -2.87; Mo 3.09 -1.12 -2.86; Mo -3.29 -1.52 2.46; Mo 0.64 -3.59 2.44; Mo -3.83 -2.39 0.13; Mo 4.41 -0.57 0.93; Mo -0.61 4.40 0.92; Mo 1.65 -1.60 3.94; Mo 1.69 3.47 2.45; Mo -2.34 0.39 3.93; Mo -3.12 3.31 0.92; Mo 4.03 2.29 0.54; Mo -0.89 1.86 -4.39; Mo -1.34 -2.61 3.92; Mo 2.10 0.85 -4.38; Mo -1.89 -1.13 -4.44; Mo -4.76 -0.05 -1.37; Mo 3.88 -2.94 -1.14; Mo 1.10 -2.13 -4.43; Mo -3.99 2.78 -1.36; Mo 3.06 3.80 -1.37; Mo -1.88 3.85 -2.86; Mo 3.73 -2.73 2.27; Mo 2.25 -4.61 0.61; Mo -4.33 1.38 2.46; Mo -2.67 -4.30 -1.15; Mo 0.23 -5.07 -1.36; Mo -3.90 -2.17 -2.83; Mo 4.07 1.86 -2.86; Mo 2.12 -4.13 -2.85; Mo -0.36 -0.62 5.52; Mo -2.50 -4.46 2.27; Mo 3.63 2.35 3.96; Mo -0.40 4.37 3.94; Mo 0.11 -0.14 -5.99; Mo 4.59 -0.62 3.94; Mo 2.62 0.38 5.50; Mo -1.35 2.37 5.49; Mo -3.32 3.37 3.94; Mo -3.88 2.85 -4.43; Mo 2.62 -4.58 3.94; Mo 0.63 -3.60 5.53; Mo 3.10 3.85 -4.43; Mo -3.34 -1.61 5.52; Mo -2.88 -4.13 -4.38; Mo 1.63 3.37 5.53; Mo -2.88 0.86 -6.00; Mo 1.11 2.85 -5.98; Mo 4.56 4.27 2.47; Mo 5.10 -0.14 -4.43; Mo 4.09 -3.12 -4.38; Mo 0.11 -5.12 -4.42; Mo -0.89 -3.12 -6.00; Mo 3.10 -1.13 -5.99; Mo -4.35 -3.60 3.94; Mo -4.93 -4.85 0.12; Mo 3.63 -2.61 5.49; Mo -4.34 1.37 5.54; Mo 0.63 1.37 7.08; Mo -1.88 3.85 -5.99; Mo -3.87 -2.13 -5.98; Mo 1.63 -1.62 7.09; Mo -2.36 0.38 7.09; Mo 4.09 1.86 -6.00; Mo 2.11 -4.12 -5.99; Mo -1.36 -2.62 7.09; Mo 5.10 -5.08 -2.83; Mo -0.88 1.86 -7.55; Mo 2.11 0.86 -7.54; Mo -1.88 -1.12 -7.60; Mo 1.11 -2.14 -7.59; Mo -2.37 5.37 5.48; Mo 3.63 2.37 7.10; Mo -0.37 4.36 7.08; Mo -3.35 3.37 7.09; Mo -0.38 -0.62 8.69; Mo -5.34 4.36 5.53; Mo -5.35 -0.62 7.09; Mo -3.87 2.85 -7.60; Mo 2.62 0.37 8.64; Mo -2.87 -4.12 -7.54; Mo -4.35 -3.61 7.08; Mo 3.10 3.86 -7.59; Mo -1.36 2.37 8.65; Mo 5.09 -0.13 -7.55; Mo 0.11 -5.12 -7.56; Mo 4.10 -3.12 -7.55; Mo 0.11 -0.17 -9.14; Mo 2.62 5.36 7.09; Mo 5.09 -5.12 -5.99; Mo -3.36 -1.62 8.65; Mo 1.63 3.36 8.66; Mo 0.64 -3.62 8.70; Mo -2.87 0.87 -9.13; Mo 1.13 2.86 -9.13; Mo -0.88 -3.08 -9.15; Mo 3.08 -1.12 -9.13; Mo 3.62 -2.61 8.65; Mo -4.34 1.36 8.70; Mo -1.90 3.86 -9.13; Mo -3.85 -2.13 -9.12; Mo 4.11 1.90 -9.15; Mo 2.11 -4.12 -9.13; Mo 0.63 1.34 10.23; Mo -2.36 5.36 8.64; Mo 1.59 -1.63 10.25; Mo -2.36 0.37 10.24; Mo -1.33 -2.61 10.25; Mo -0.77 1.93 -10.62; Mo 2.11 0.87 -10.60; Mo -2.03 -0.97 -10.82; Mo -5.36 4.36 8.70; Mo -0.37 4.37 10.23; Mo 1.27 -2.27 -10.82; Mo 3.65 2.37 10.25; Mo -3.40 3.35 10.24; Mo -5.35 -0.61 10.23; Mo 5.09 -5.15 -9.15; Mo -4.35 -3.64 10.23; Mo -2.87 -4.11 -10.60; Mo 5.00 -0.19 -10.62; Mo -3.71 2.71 -10.82; Mo 0.01 -5.17 -10.62; Mo 4.21 -3.05 -10.62; Mo 2.62 5.35 10.23; Mo 2.96 4.01 -10.82; Mo -0.52 -0.48 11.92; Mo 2.62 0.36 11.70; Mo -1.30 2.46 11.73; Mo 0.18 -0.37 -12.16; Mo 1.56 3.25 11.73; Mo -3.43 -1.73 11.73; Mo 0.78 -3.77 11.92; Mo -0.94 -2.87 -12.16; Mo 3.68 -2.52 11.73; Mo -4.21 1.21 11.92; Mo 1.19 2.44 -12.55; Mo 3.03 -0.70 -12.55; Mo 4.04 2.11 -12.16; Mo -2.37 5.35 11.70; Mo -1.62 1.43 -12.94; Mo -3.79 -2.54 -12.55; Mo 0.86 -4.67 -12.94; Mo 3.36 -3.55 -12.94; Mo -5.51 4.50 11.92; Mo -1.95 -5.68 -12.55; Mo 5.84 0.31 -12.94; Mo 5.16 -5.35 -12.16"}, "run_times": ["relaxations with the learned potential PET-MAD, which propose the guest's sites, 3 runs (128 to 164 atoms): 158 to 278 s each on 16 vCPUs (AMD EPYC).", "r²SCAN relaxation (128 atoms): 139 s on 8 vCPUs (AMD EPYC).", "r²SCAN relaxation, in which at least one calculation stopped for want of memory, 2 runs: 397 to 424 s each on 8 vCPUs (AMD EPYC).", "r²SCAN relaxation (128 atoms): 18 s on one H200.", "r²SCAN relaxation, 11 runs (129 to 165 atoms): 16 to 115 s each on one H100.", "r²SCAN single point, with a search for lower electronic states, in the DFT code, 12 runs (128 to 164 atoms): 38 to 111 s each on one H100.", "r²SCAN single point, with a search for lower electronic states, in the DFT code (128 atoms): 38 s on one H200.", "PBEsol stresses of the perfect crystal, for its lattice, in the DFT code (1 atoms): 5 s on 16 vCPUs (AMD EPYC).", "PBEsol single point, with a search for lower electronic states, in the DFT code (128 atoms): 30 s on one H200.", "PBEsol single point, with a search for lower electronic states, in the DFT code, 5 runs (128 to 164 atoms): 22 to 40 s each on one H100.", "RPBE stresses of the perfect crystal, for its lattice, in the DFT code (1 atoms): 4 s on 16 vCPUs (AMD EPYC).", "RPBE single point, with a search for lower electronic states, in the DFT code, 2 runs (128 atoms): 15 to 21 s each on one H200.", "r²SCAN relaxation, 2 runs (164 atoms): 362 to 1,085 s each on 16 vCPUs (AMD EPYC).", "r²SCAN relaxation, in which at least one calculation stopped for want of memory, 10 runs: 403 to 3,121 s each on 16 vCPUs (AMD EPYC, Intel Xeon).", "r²SCAN relaxation, 6 runs (164 atoms): 515 to 1,812 s each on 32 vCPUs (AMD EPYC, Intel Xeon).", "r²SCAN single point, with a search for lower electronic states, in the DFT code (164 atoms): 2,118 s on 16 vCPUs (Intel Xeon).", "PBEsol single point, with a search for lower electronic states, in the DFT code (164 atoms): 672 s on 16 vCPUs (Intel Xeon).", "RPBE single point, with a search for lower electronic states, in the DFT code (164 atoms): 1,058 s on 16 vCPUs (AMD EPYC 9755).", "RPBE single point, with a search for lower electronic states, in the DFT code, 4 runs (164 atoms): 24 to 53 s each on one H100."]}